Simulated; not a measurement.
{"formula": "MnFe5Rh6", "space_group": "Cmmm", "property": "magnetocrystalline anisotropy and orbital moments", "method": {"name": "r²SCAN with spin–orbit coupling, in the projected form, by second variation, summed by tetrahedra", "program": "dft", "known_error": "On 20 ferromagnetic metals in our tests, given their measured structures and orders, it had the measured easy direction for 16 and the anisotropy constant within a factor of two for 10, but another order can reverse its sign. r²SCAN has no unique form for spins that can tilt. On 60 random magnets with small cells, in the DFT code but with smearing, older PAW data and coarser k-meshes, the spin–orbit part in its multicollinear form, which we trust less, differed from the projected form's by a median of 21%, and had the other sign for 6. In the projected form, second variation came within 10% of self-consistent runs for 56 of the 58 of those that had both."}, "notes": ["The anisotropy is for 0 K, and includes the dipolar energy. We haven't tested the orbital moments against measurements.", "An element's sites are numbered as they come in the structure.", "The remaining notes are on the crystal's structure and ground state.", "r²SCAN can give a metal moments that are too large, or that the real one lacks, and can choose the wrong order."], "caution": "Some of these results are doubtful; see the notes after them.", "values": {"anisotropy_constant_MJ_per_m3": 0.033, "anisotropy_energy_meV_per_magnetic_atom": 0.0056, "easy_axis": "b", "hard_axis": "a", "direction_is_clear_of_the_k_point_error": false, "spin_magnetisation_T": 1.95, "orbital_moments_μB": {"spins along b": {"Mn": 0.016, "Fe1": 0.065, "Fe2": 0.073, "Fe3": 0.069, "Rh1": 0.061, "Rh2": 0.067}, "spins along c": {"Mn": 0.017, "Fe1": 0.067, "Fe2": 0.071, "Fe3": 0.066, "Rh1": 0.064, "Rh2": 0.066}}}, "structure": {"cell": {"a": 4.25, "b": 12.752, "c": 6.004}, "sites": [["Mn", "2a", 0, 0, 0], ["Fe", "2d", 0, 0, 0.5], ["Fe", "4i", 0, 0.3345, 0], ["Fe", "4j", 0, 0.3332, 0.5], ["Rh", "4l", 0, 0.5, 0.2544], ["Rh", "8n", 0, 0.1683, 0.252]], "relaxed_in": "r²SCAN", "starting_structure": "a guess, made by putting other elements into another crystal's structure, and relaxing or resizing it with learned potentials"}, "ground_state": {"method": "r²SCAN", "program": "dft", "energy_above_hull_meV_per_atom": 0, "magnetic_order": "ferromagnetic"}, "notes_on_the_results": {"notes": ["Spin–orbit coupling is added to the collinear state by second variation. In r²SCAN the spin moments within atomic spheres are Mn 3.95, Fe1 3.49, Fe2 3.48, Fe3 3.46, Rh1 1.07, Rh2 1.10 μB. The magnetic atoms are taken to be those of Mn, Fe1, Fe2 and Fe3.", "The easiest direction comes out as b. Spins along c cost 0.0056 meV per magnetic atom more, and along a, the hardest, 0.0190. The barrier between the first two is K = 0.0328 MJ/m³, to within about 0.0400 from the k-points and how they are summed. K is too near its error, so which direction is easier isn't settled.", "In meV per magnetic atom, the energy along c less that along b is made of +0.0042 from spin–orbit coupling in second variation with smearing, +0.0015 from removing the smearing and −0.0001 from the dipolar fields between the atoms (without a sample's shape). Half the change in each element's spin–orbit energy is Mn −0.0008, Fe +0.0078, Rh −0.0025. That splits what two elements cause together equally between them, and would add up to the first part if second order were exact.", "Orbital moments are means over a site's atoms, projected on orthogonalised (Löwdin) atomic orbitals, in second variation, and positive where parallel to the atom's spin.", "The anisotropy field 2|K|/M would be 0.042 T and the hardness 0.10, but no field, magnetic hardness or energy product is given as a value, since K's sign isn't settled.", "The dipolar part is summed over the spin density of the run without spin–orbit coupling. It leaves out each atom's field on itself, taking an atom to be all the points that lie nearest to it.", "In its projected form, r²SCAN sees the spin density only along the direction that is being tested, so a tilt of the spins away from that direction has no exchange field.", "The finest k-mesh has 2,400 points. The directions' energies are summed on it by tetrahedra, which have no smearing but converge more slowly with the k-mesh. The density, the spin and orbital moments and the elements' shares have a Gaussian smearing of 0.1 eV. The PAW data and the cutoff, of 561 eV, are the defaults of the DFT code.", "The remaining notes are on the crystal's structure and ground state.", "The ground state leaves out spin–orbit coupling, which is strong on Rh, and can change or remove the moments, and with them the order and any gap."]}, "run_times": {"this_property": ["r²SCAN single point (12 atoms, 300 k-points, spin-polarised): 22 s on 8 vCPUs (Intel Xeon).", "NumPy and SciPy, dipolar sum over the spin density: 5 s on 8 vCPUs (Intel Xeon).", "r²SCAN single point with force-theorem magnetic anisotropy, continued from the converged state (12 atoms, 300 k-points, 2,400-point k-mesh for the non-self-consistent bands, spin-polarised): 4.4 min on 8 vCPUs (Intel Xeon).", "Together these used 39 vCPU-minutes."]}}